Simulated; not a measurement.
{"material": "Fm-3m GeTe(100) on P-4m2 HgCdTe₂(001) [zincblende (100)]", "family": "junctions of semiconductors and insulators", "design": {"substrate": "HgCdTe2", "film": "GeTe Fm-3m", "fit": 1}, "method": "One abrupt interface between two stoichiometric slabs in vacuum, at 0 K, with the film strained to the substrate. Indices are on the axes of each space group's standard setting. Each crystal was relaxed beforehand in r²SCAN+rVV10 in VASP. The learned potential PET-MAD ranked its faces and endings, and with D3 chose the arrangement, and but for magnetic metals and some other magnets set the film's thinning and inner displacements and each slab's far face, which DFT holds as they are. r²SCAN+rVV10 in our DFT code (PAW, 480 eV, dipole correction) relaxed up to 6 Å on each side of the interface, and the same atoms of each slab alone, for up to three pairs of endings. The values are those of the pair with the highest work of separation less the cost of its two cuts, which is the potential's less what the bare slabs gain in DFT. Band edges are those of the unstrained bulk crystals in HSE06, plus any spin–orbit shift from r²SCAN in VASP, lined up by the atoms' potentials in each slab's middle, and followed to the interface along any field there.", "check_against_measurements": {"summary": "The valence offsets were compared with published measurements on 103 pairs, whatever face was measured, and the conduction offsets on 40, many of them derived from measured gaps. They were 0.91 and 0.93 eV off (root mean square). Half of the valence offsets were within 0.38 eV, but 19 missed by over 1 eV, and the worst by 3.9 eV. Sorted afterwards, those with a face that is said to be made neutral by a partly filled plane, or with a warning of a field, did no better than predicting no change, and those with a gap of over 6 eV were about 1.2 eV off. The work and the dipole are unchecked. About a fifth of the library was added after this comparison: most of its magnets, ordered alloys and semimetals, every crystal of over 24 atoms, and those with Pr, Nd or a noble gas.", "properties": {"valence offset": {"bar": "missed, with a mean error in a change of 0.92 eV, against a bar of 0.35 and 1.76 for predicting no change", "least_change_taken_as_resolved": "0.95 eV"}, "conduction offset": {"bar": "missed, with a mean error in a change of 0.70 eV, against a bar of 0.35 and 1.42 for predicting no change", "least_change_taken_as_resolved": "0.95 eV"}}}, "warnings": ["HgCdTe₂'s bare levels, and so the dipole, are those of its partly filled plane, and may be far from a real surface's.", "Spin–orbit coupling may close or invert HgCdTe₂'s gap, which these edges don't allow for, so they may be out by a few tenths of an eV.", "Spin–orbit coupling may close or invert GeTe's gap, which these edges don't allow for, so they may be out by a few tenths of an eV.", "HgCdTe₂ is a small ordered cell, which stands for a crystal whose mixed atoms are usually disordered. Its gap and band edges may differ from a random one's by a few tenths of an eV.", "Nothing tests whether the two crystals would react, or whether this interface could be grown. Other faces, endings or oxygen contents can give very different values."], "caution": "Some of these results are doubtful; see the notes after them.", "substrate": {"formula": "HgCdTe2", "space_group": "P-4m2", "lattice_lengths_A": [4.609, 4.609, 6.555], "face": "(001)", "cells_in_the_ending": 2, "outer_planes_before_relaxing": "Hg, Te₂ at 1.6 Å", "hse06_gap_eV": 0.43, "r2scan_rvv10_gap_without_spin_orbit_coupling_eV": 0.29, "spin_orbit_coupling_included": true, "bare_ionisation_energy_eV": 5.07, "bare_electron_affinity_eV": 4.63}, "film": {"formula": "GeTe", "space_group": "Fm-3m", "lattice_lengths_A": [5.945, 5.945, 5.945], "face": "(100)", "cells_in_the_ending": 1, "outer_planes_before_relaxing": "GeTe, GeTe at 3.0 Å", "note": "The lattice lengths are the unstrained crystal's, and the bare levels the strained film's.", "hse06_gap_eV": 0.28, "r2scan_rvv10_gap_without_spin_orbit_coupling_eV": 0.12, "spin_orbit_coupling_included": true, "bare_ionisation_energy_eV": 4.29, "bare_electron_affinity_eV": 4.01}, "fit": "5 cells of GeTe(100) on 4 of HgCdTe₂(001), with [031] along [010], in 85.0 Å² and 144 atoms; the film is strained by −1.9% and −1.9% in the plane and +0.1% along its normal", "values": {"valence_offset_eV": 0.73, "conduction_offset_eV": 0.58, "work_of_separation_J_per_m2": 0.32, "shortest_distance_across_A": 3.18, "interface_dipole_eV": -0.05, "alignment": "a broken gap (type III), with the lower conduction edge in HgCdTe₂ and the higher valence edge in GeTe"}, "standard_errors": {"valence_offset_eV": 0.2, "conduction_offset_eV": 0.2, "interface_dipole_eV": 0.2}, "definitions": {"valence_offset_eV": "The film's valence edge less the substrate's.", "conduction_offset_eV": "The film's conduction edge less the substrate's.", "work_of_separation_J_per_m2": "The energy to part the interface into two relaxed slabs, with the film still strained.", "shortest_distance_across_A": "The shortest distance between an atom of the substrate and one of the film.", "interface_dipole_eV": "How far joining raises the film's levels against the substrate's, from where a common vacuum level puts them.", "standard_errors": "Rough allowances for tied endings, a field in a slab, charge in r²SCAN's bands or a semimetal's gap on the k-mesh. They aren't statistical, and leave out the method's own error."}, "search": ["the learned potential PET-MAD, with D3's dispersion, relaxed 32 placings, and has a work of separation of 0.29 J/m² for this one", "HgCdTe₂(001) is made neutral by a partly filled outer plane, and ends, before relaxing and in 2 cells of its face, in Hg, Te₂ at 1.6 Å", "GeTe ends, before relaxing and in one cell of its face, in GeTe, GeTe at 3.0 Å", "HgCdTe₂'s indices are on its ordered cell's axes, and its (001) is the (100) face of its parent zincblende"], "other_endings": [], "bonding": "shortest distance across 3.18 Å (Te–Hg, the film's atom first); contacts within 1.17 times their covalent radii and 0.7 Å of both atoms' shortest: none", "structure": {"cell_A": [[0.0, 9.218, 0.0], [-9.218, 0.0, 0.0], [0.0, 0.0, 60.48]], "symbols": "Hg Te Te Cd Cd Te Te Hg Hg Te Te Cd Cd Te Te Hg Hg Te Te Cd Cd Te Te Hg Hg Te Te Cd Cd Te Te Hg Hg Te Te Cd Cd Te Te Hg Hg Te Te Cd Cd Te Te Hg Hg Te Te Cd Cd Te Te Hg Hg Te Te Cd Cd Te Te Hg Ge Te Ge Te Ge Te Ge Te Ge Te Ge Te Ge Te Ge Te Ge Te Ge Te Ge Te Ge Te Ge Te Ge Te Ge Te Ge Te Ge Te Ge Te Ge Te Ge Te Ge Te Ge Te Ge Te Ge Te Ge Te Ge Te Ge Te Ge Te Ge Te Ge Te Ge Te Ge Te Ge Te Ge Te Ge Te Ge Te Ge Te Ge Te Ge Te Ge Te", "substrate_atoms": 64, "positions_from_the_learned_potential_A": [[-9.22, 0.0, 6.54], [-9.22, 6.58, 6.65], [-0.0, 2.63, 6.66], [-6.91, 2.3, 8.35], [-6.92, 6.9, 8.35], [-6.9, 4.6, 9.98], [-2.32, 4.6, 9.98], [0.0, 0.0, 11.63], [0.0, 4.61, 11.63], [-0.0, 6.91, 13.27], [0.0, 2.3, 13.27], [-6.91, 2.3, 14.91], [-6.91, 6.91, 14.91], [-6.91, 4.61, 16.54], [-2.3, 4.61, 16.54], [0.0, 0.0, 18.18], [0.0, 4.61, 18.18], [-0.0, 6.91, 19.83], [0.0, 2.3, 19.83], [-6.91, 2.3, 21.46], [-6.91, 6.91, 21.46], [-6.91, 4.61, 23.09], [-2.3, 4.61, 23.09], [0.0, 0.0, 24.74], [0.0, 4.61, 24.74], [-9.21, 6.9, 26.4], [-0.08, 2.32, 26.4], [-6.95, 2.21, 27.95], [-6.86, 6.83, 27.95], [-6.64, 4.5, 29.63], [-2.71, 4.71, 29.79], [-0.05, 4.56, 29.97], [-4.61, 4.61, 6.54], [-4.61, 1.98, 6.65], [-4.61, 7.24, 6.66], [-2.3, 6.91, 8.35], [-2.31, 2.3, 8.35], [-2.29, 9.21, 9.98], [-6.93, 9.21, 9.98], [-4.61, 4.61, 11.63], [-4.61, 0.0, 11.63], [-4.61, 2.3, 13.27], [-4.61, 6.91, 13.27], [-2.3, 6.91, 14.91], [-2.3, 2.3, 14.91], [-2.3, 0.0, 16.54], [-6.91, 0.0, 16.54], [-4.61, 4.61, 18.18], [-4.61, 0.0, 18.18], [-4.61, 2.3, 19.83], [-4.61, 6.91, 19.83], [-2.3, 6.91, 21.46], [-2.3, 2.3, 21.46], [-2.3, 0.0, 23.09], [-6.91, 0.0, 23.09], [-4.61, 4.61, 24.74], [-4.61, 0.0, 24.74], [-4.63, 2.3, 26.38], [-4.54, 6.92, 26.39], [-2.27, 7.02, 28.07], [-2.38, 2.36, 28.05], [-1.94, 0.12, 29.75], [-7.19, 9.12, 29.6], [-4.58, 9.17, 30.23], [-7.53, 0.39, 53.73], [-0.98, 1.1, 53.94], [-1.05, 1.24, 51.08], [-7.45, 0.2, 50.96], [-7.48, 0.26, 47.96], [-1.03, 1.18, 47.96], [-1.03, 1.18, 44.98], [-7.48, 0.26, 44.98], [-7.48, 0.26, 42.01], [-1.03, 1.18, 42.01], [-1.03, 1.18, 39.03], [-7.48, 0.26, 39.03], [-7.55, 0.25, 35.95], [-0.98, 1.21, 36.0], [-1.19, 1.08, 33.14], [-7.45, 0.29, 33.2], [-3.84, 2.24, 53.73], [-6.51, 2.94, 53.94], [-6.58, 3.08, 51.08], [-3.76, 2.04, 50.96], [-3.79, 2.11, 47.96], [-6.56, 3.03, 47.96], [-6.56, 3.03, 44.98], [-3.79, 2.11, 44.98], [-3.79, 2.11, 42.01], [-6.56, 3.03, 42.01], [-6.56, 3.03, 39.03], [-3.79, 2.11, 39.03], [-3.86, 2.09, 35.91], [-6.51, 3.07, 36.02], [-6.69, 2.95, 33.22], [-3.75, 2.15, 33.06], [-5.69, 5.92, 53.73], [-8.36, 6.63, 53.94], [-8.43, 6.77, 51.08], [-5.61, 5.73, 50.96], [-5.64, 5.79, 47.96], [-8.4, 6.72, 47.96], [-8.4, 6.72, 44.98], [-5.64, 5.79, 44.98], [-5.64, 5.79, 42.01], [-8.4, 6.72, 42.01], [-8.4, 6.72, 39.03], [-5.64, 5.79, 39.03], [-5.68, 5.78, 35.91], [-8.34, 6.75, 36.03], [-8.53, 6.64, 33.25], [-5.57, 5.83, 33.08], [-2.0, 7.77, 53.73], [-4.67, 8.47, 53.94], [-4.74, 8.61, 51.08], [-1.92, 7.57, 50.96], [-1.95, 7.64, 47.96], [-4.71, 8.56, 47.96], [-4.71, 8.56, 44.98], [-1.95, 7.64, 44.98], [-1.95, 7.64, 42.01], [-4.71, 8.56, 42.01], [-4.71, 8.56, 39.03], [-1.95, 7.64, 39.03], [-2.02, 7.58, 35.93], [-4.66, 8.6, 35.99], [-4.89, 8.46, 33.16], [-1.91, 7.63, 33.14], [-0.15, 4.08, 53.73], [-2.83, 4.79, 53.94], [-2.9, 4.92, 51.08], [-0.08, 3.89, 50.96], [-0.11, 3.95, 47.96], [-2.87, 4.87, 47.96], [-2.87, 4.87, 44.98], [-0.11, 3.95, 44.98], [-0.11, 3.95, 42.01], [-2.87, 4.87, 42.01], [-2.87, 4.87, 39.03], [-0.11, 3.95, 39.03], [-0.19, 3.91, 36.0], [-2.82, 4.9, 36.02], [-2.98, 4.79, 33.07], [-0.06, 3.98, 33.15]], "relaxed_positions_A": [[-9.22, 0.0, 6.54], [-9.22, 6.58, 6.65], [-0.0, 2.63, 6.66], [-6.91, 2.3, 8.35], [-6.92, 6.9, 8.35], [-6.9, 4.6, 9.98], [-2.32, 4.6, 9.98], [0.0, 0.0, 11.63], [0.0, 4.61, 11.63], [0.0, 6.91, 13.27], [0.0, 2.3, 13.27], [-6.91, 2.3, 14.91], [-6.91, 6.91, 14.91], [-6.91, 4.61, 16.54], [-2.3, 4.61, 16.54], [0.0, 0.0, 18.18], [0.0, 4.61, 18.18], [0.0, 6.91, 19.83], [0.0, 2.3, 19.83], [-6.91, 2.3, 21.46], [-6.91, 6.91, 21.46], [-6.91, 4.61, 23.09], [-2.3, 4.61, 23.09], [0.0, 0.0, 24.74], [0.0, 4.61, 24.74], [-9.2, 6.89, 26.38], [-0.06, 2.32, 26.37], [-6.94, 2.23, 27.95], [-6.85, 6.82, 27.96], [-6.61, 4.51, 29.63], [-2.7, 4.7, 29.77], [-0.03, 4.58, 30.02], [-4.61, 4.61, 6.54], [-4.61, 1.98, 6.65], [-4.61, 7.24, 6.66], [-2.3, 6.91, 8.35], [-2.31, 2.3, 8.35], [-2.29, 9.21, 9.98], [-6.93, 9.21, 9.98], [-4.61, 4.61, 11.63], [-4.61, 0.0, 11.63], [-4.61, 2.3, 13.27], [-4.61, 6.91, 13.27], [-2.3, 6.91, 14.91], [-2.3, 2.3, 14.91], [-2.3, 0.0, 16.54], [-6.91, 0.0, 16.54], [-4.61, 4.61, 18.18], [-4.61, 0.0, 18.18], [-4.61, 2.3, 19.83], [-4.61, 6.91, 19.83], [-2.3, 6.91, 21.46], [-2.3, 2.3, 21.46], [-2.3, 0.0, 23.09], [-6.91, 0.0, 23.09], [-4.61, 4.61, 24.74], [-4.61, 0.0, 24.74], [-4.61, 2.29, 26.36], [-4.53, 6.93, 26.37], [-2.26, 6.99, 28.08], [-2.35, 2.38, 28.07], [-1.91, 0.1, 29.73], [-7.19, 9.13, 29.59], [-4.57, 9.21, 30.12], [-7.54, 0.41, 53.77], [-0.99, 1.11, 53.98], [-1.06, 1.25, 51.12], [-7.46, 0.21, 51.0], [-7.49, 0.27, 48.0], [-1.04, 1.2, 48.0], [-1.04, 1.2, 45.02], [-7.49, 0.27, 45.02], [-7.49, 0.27, 42.05], [-1.04, 1.2, 42.05], [-1.04, 1.2, 39.07], [-7.49, 0.27, 39.07], [-7.51, 0.27, 35.97], [-1.05, 1.18, 36.04], [-1.1, 1.13, 33.23], [-7.51, 0.26, 33.2], [-3.85, 2.25, 53.77], [-6.52, 2.95, 53.98], [-6.59, 3.09, 51.12], [-3.77, 2.05, 51.0], [-3.8, 2.12, 48.0], [-6.57, 3.04, 48.0], [-6.57, 3.04, 45.02], [-3.8, 2.12, 45.02], [-3.8, 2.12, 42.05], [-6.57, 3.04, 42.05], [-6.57, 3.04, 39.07], [-3.8, 2.12, 39.07], [-3.82, 2.12, 35.92], [-6.57, 3.05, 36.04], [-6.6, 3.02, 33.24], [-3.83, 2.09, 33.04], [-5.69, 5.94, 53.77], [-8.37, 6.64, 53.98], [-8.44, 6.78, 51.12], [-5.62, 5.74, 51.0], [-5.65, 5.81, 48.0], [-8.41, 6.73, 48.0], [-8.41, 6.73, 45.02], [-5.65, 5.81, 45.02], [-5.65, 5.81, 42.05], [-8.41, 6.73, 42.05], [-8.41, 6.73, 39.07], [-5.65, 5.81, 39.07], [-5.64, 5.8, 35.92], [-8.41, 6.72, 36.06], [-8.45, 6.71, 33.28], [-5.65, 5.79, 33.1], [-2.01, 7.78, 53.77], [-4.68, 8.48, 53.98], [-4.75, 8.62, 51.12], [-1.93, 7.58, 51.0], [-1.96, 7.65, 48.0], [-4.72, 8.57, 48.0], [-4.72, 8.57, 45.02], [-1.96, 7.65, 45.02], [-1.96, 7.65, 42.05], [-4.72, 8.57, 42.05], [-4.72, 8.57, 39.07], [-1.96, 7.65, 39.07], [-1.98, 7.62, 35.94], [-4.72, 8.57, 36.02], [-4.78, 8.51, 33.23], [-1.97, 7.59, 33.12], [-0.16, 4.09, 53.77], [-2.84, 4.8, 53.98], [-2.91, 4.94, 51.12], [-0.09, 3.9, 51.0], [-0.11, 3.96, 48.0], [-2.88, 4.88, 48.0], [-2.88, 4.88, 45.02], [-0.11, 3.96, 45.02], [-0.11, 3.96, 42.05], [-2.88, 4.88, 42.05], [-2.88, 4.88, 39.07], [-0.11, 3.96, 39.07], [-0.14, 3.94, 36.01], [-2.88, 4.87, 36.04], [-2.92, 4.83, 33.17], [-0.13, 3.92, 33.13]], "largest_force_eV_per_A": 0.067}, "notes_on_the_results": {"known_limit": "Under HgCdTe₂(001), the ordered cell's planes have unlike shares of its two mixed elements, where a random alloy's are alike. So the bare levels and the values there belong to that ordering and ending, and needn't be the alloy's. Our DFT code often warns that a k-mesh, which is shifted off Γ, lacks the crystal's symmetry. For 107 bulk crystals with that warning, the HSE06 gaps were within 0.1 eV of VASP's. Its effect on the slabs is untested. ", "warnings": ["In r²SCAN's narrower gaps the two crystals' bands overlap, so charge that passes between them may make the offsets too small.", "The joined cell has rearranged, moving an atom of Hg in HgCdTe₂ by 1.3 Å, and another search could end elsewhere.", "Alone, the slab of HgCdTe₂ has rearranged, moving an atom of Hg by 1.5 Å, much as in the joined cell. Its bare levels are that slab's, and the work is measured against it."]}, "run_times": ["structure search with the learned potential PET-MAD and D3 (144 atoms): 209 s on 16 vCPUs (AMD EPYC).", "r²SCAN+rVV10 potentials and edges of a bulk crystal in our DFT code, 2 runs (2 to 4 atoms): 3 to 4 s each on 16 vCPUs (AMD EPYC).", "HSE06 band edges of a bulk crystal in our DFT code, 2 runs (2 to 4 atoms): 5 to 8 s each on 16 vCPUs (AMD EPYC).", "r²SCAN+rVV10 relaxation of a slab in our DFT code, 3 runs (64 to 144 atoms): 70 to 521 s each on 16 vCPUs (AMD EPYC, Intel Xeon).", "r²SCAN+rVV10 single point of a slab in our DFT code, 3 runs (64 to 144 atoms): 33 to 140 s each on 16 vCPUs (AMD EPYC, Intel Xeon)."]}